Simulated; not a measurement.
{"material": "F-43m ScAuSn(110) on P-4m2 Ga₂AsP(100) [zincblende (110)]", "family": "junctions of semiconductors and insulators", "design": {"substrate": "Ga2AsP", "film": "ScAuSn", "fit": 1}, "method": "One abrupt interface between two stoichiometric slabs in vacuum, at 0 K, with the film strained to the substrate. Indices are on the axes of each space group's standard setting. Each crystal was relaxed beforehand in r²SCAN+rVV10 in VASP. The learned potential PET-MAD ranked its faces and endings, and with D3 chose the arrangement, and but for magnetic metals and some other magnets set the film's thinning and inner displacements and each slab's far face, which DFT holds as they are. r²SCAN+rVV10 in our DFT code (PAW, 480 eV, dipole correction) relaxed up to 6 Å on each side of the interface, and the same atoms of each slab alone, for up to three pairs of endings. The values are those of the pair with the highest work of separation less the cost of its two cuts, which is the potential's less what the bare slabs gain in DFT. Band edges are those of the unstrained bulk crystals in HSE06, plus any spin–orbit shift from r²SCAN in VASP, lined up by the atoms' potentials in each slab's middle, and followed to the interface along any field there.", "check_against_measurements": {"summary": "The valence offsets were compared with published measurements on 103 pairs, whatever face was measured, and the conduction offsets on 40, many of them derived from measured gaps. They were 0.91 and 0.93 eV off (root mean square). Half of the valence offsets were within 0.38 eV, but 19 missed by over 1 eV, and the worst by 3.9 eV. Sorted afterwards, those with a face that is said to be made neutral by a partly filled plane, or with a warning of a field, did no better than predicting no change, and those with a gap of over 6 eV were about 1.2 eV off. The work and the dipole are unchecked. About a fifth of the library was added after this comparison: most of its magnets, ordered alloys and semimetals, every crystal of over 24 atoms, and those with Pr, Nd or a noble gas.", "properties": {"valence offset": {"bar": "missed, with a mean error in a change of 0.92 eV, against a bar of 0.35 and 1.76 for predicting no change", "least_change_taken_as_resolved": "0.95 eV"}, "conduction offset": {"bar": "missed, with a mean error in a change of 0.70 eV, against a bar of 0.35 and 1.42 for predicting no change", "least_change_taken_as_resolved": "0.95 eV"}}}, "known_limit": "Our DFT code often warns that a k-mesh, which is shifted off Γ, lacks the crystal's symmetry. For 107 bulk crystals with that warning, the HSE06 gaps were within 0.1 eV of VASP's. Its effect on the slabs is untested.", "warnings": ["Under this face, Ga₂AsP's ordered cell has planes with unlike shares of As and P, where a random alloy's are alike. So its bare levels and the values belong to this ordering and ending, and needn't be the alloy's.", "Ga₂AsP is a small ordered cell, which stands for a crystal whose mixed atoms are usually disordered. Its gap and band edges may differ from a random one's by a few tenths of an eV.", "Nothing tests how far the two crystals would react in time, or whether this interface could be grown. Other faces, endings or oxygen contents can give very different values."], "caution": "Some of these results are doubtful; see the notes after them.", "substrate": {"formula": "Ga2AsP", "space_group": "P-4m2", "lattice_lengths_A": [3.912, 3.912, 5.561], "face": "(100)", "cells_in_the_ending": 1, "outer_planes_before_relaxing": "GaP, GaAs at 2.0 Å", "on_the_relaxed_bare_face": "each element's outermost atom lies at a depth of 0.0 Å for P, 0.5 Å for Ga and 2.1 Å for As", "hse06_gap_eV": 1.76, "r2scan_rvv10_gap_without_spin_orbit_coupling_eV": 1.45, "spin_orbit_coupling_included": true, "bare_ionisation_energy_eV": 5.4, "bare_electron_affinity_eV": 3.64}, "film": {"formula": "ScAuSn", "space_group": "F-43m", "lattice_lengths_A": [6.45, 6.45, 6.45], "face": "(110)", "cells_in_the_ending": 1, "outer_planes_before_relaxing": "ScAuSn, ScAuSn at 2.3 Å", "on_the_relaxed_bare_face": "each element's outermost atom lies at a depth of 0.0 Å for Sn, 0.3 Å for Sc and 0.3 Å for Au", "note": "The lattice lengths are the unstrained crystal's, and the bare levels the strained film's.", "hse06_gap_eV": 0.16, "r2scan_rvv10_gap_without_spin_orbit_coupling_eV": 0.22, "spin_orbit_coupling_included": true, "bare_ionisation_energy_eV": 4.15, "bare_electron_affinity_eV": 3.99}, "fit": "3 cells of ScAuSn(110) on 4 of Ga₂AsP(100), with [1-1-2] along [010], in 87.0 Å² and 186 atoms; the film is strained by −0.4% and −0.9% in the plane and +0.7% along its normal", "values": {"valence_offset_eV": 0.96, "conduction_offset_eV": -0.64, "work_of_separation_J_per_m2": 1.49, "shortest_distance_across_A": 2.51, "interface_dipole_eV": -0.29, "alignment": "straddling (type I), with the lower conduction edge in ScAuSn and the higher valence edge in ScAuSn"}, "standard_errors": {}, "definitions": {"valence_offset_eV": "The film's valence edge less the substrate's.", "conduction_offset_eV": "The film's conduction edge less the substrate's.", "work_of_separation_J_per_m2": "The energy to part the interface into two relaxed slabs, with the film still strained.", "shortest_distance_across_A": "The shortest distance between an atom of the substrate and one of the film.", "interface_dipole_eV": "How far joining raises the film's levels against the substrate's, from where a common vacuum level puts them."}, "search": ["the learned potential PET-MAD, with D3's dispersion, relaxed 32 placings of 2 pairs of endings, and has a work of separation of 1.48 J/m² for this one", "Ga₂AsP ends, before relaxing and in one cell of its face, in GaP, GaAs at 2.0 Å", "ScAuSn ends, before relaxing and in one cell of its face, in ScAuSn, ScAuSn at 2.3 Å", "Ga₂AsP's indices are on its ordered cell's axes, and its (100) is the (110) face of its parent zincblende"], "other_endings": ["in the same DFT with Ga₂AsP ending in GaAs, GaP at 2.0 Å, which ranks 0.08 J/m² behind: valence offset +0.99 eV, conduction offset −0.62 eV, dipole −0.24 eV and work of separation 1.41 J/m², with a bare ionisation energy of 5.38 eV for Ga₂AsP and Au–Ga nearest across (its joined cell's furthest atom, of As, moved 0.53 Å)"], "bonding": "shortest distance across 2.51 Å (Au–P, the film's atom first); contacts within 1.17 times their covalent radii and 0.7 Å of both atoms' shortest: Au–P 1.1 per nm² at 2.51 Å, Au–Ga 2.3 per nm² at 2.56–2.70 Å, Sc–Ga 3.4 per nm² at 2.67–3.09 Å, Sn–P 1.1 per nm² at 2.69 Å, Sn–Ga 2.3 per nm² at 2.70–2.71 Å, Sc–P 4.6 per nm² at 2.71–2.95 Å", "structure": {"cell_A": [[7.824, 0.0, 0.0], [0.0, 11.122, 0.0], [0.0, 0.0, 60.48]], "symbols": "Ga As Ga P Ga As Ga P Ga As Ga P Ga As Ga P Ga As Ga P Ga As Ga P Ga As Ga P Ga As Ga P Ga As Ga P Ga As Ga P Ga As Ga P Ga As Ga P Ga As Ga P Ga As Ga P Ga As Ga P Ga As Ga P Ga As Ga P Ga As Ga P Ga As Ga P Ga As Ga P Ga As Ga P Ga As Ga P Ga As Ga P Ga As Ga P Sc Au Sn Sc Au Sn Sc Au Sn Sc Au Sn Sc Au Sn Sc Au Sn Sc Au Sn Sc Au Sn Sc Au Sn Sc Au Sn Sc Au Sn Sc Au Sn Sc Au Sn Sc Au Sn Sc Au Sn Sc Au Sn Sc Au Sn Sc Au Sn Sc Au Sn Sc Au Sn Sc Au Sn Sc Au Sn Sc Au Sn Sc Au Sn Sc Au Sn Sc Au Sn Sc Au Sn Sc Au Sn Sc Au Sn Sc Au Sn", "substrate_atoms": 96, "positions_from_the_learned_potential_A": [[1.96, 4.55, 8.51], [0.0, 0.17, 7.77], [0.01, 1.43, 9.9], [1.96, 2.78, 10.04], [1.96, 4.15, 11.99], [0.0, 0.04, 11.94], [0.0, 1.44, 13.92], [1.96, 2.78, 13.92], [1.96, 4.12, 15.88], [0.0, 0.0, 15.88], [0.0, 1.44, 17.83], [1.96, 2.78, 17.83], [1.96, 4.12, 19.79], [0.0, 0.0, 19.79], [0.0, 1.44, 21.75], [1.96, 2.78, 21.75], [1.96, 4.12, 23.7], [0.0, 0.0, 23.7], [7.81, 1.39, 25.7], [1.95, 2.72, 25.64], [2.03, 4.05, 27.59], [7.78, 0.04, 27.76], [0.07, 1.74, 29.52], [2.15, 2.93, 29.66], [1.96, 10.11, 8.51], [0.0, 5.73, 7.77], [0.01, 7.0, 9.9], [1.96, 8.34, 10.04], [1.96, 9.71, 11.99], [0.0, 5.6, 11.94], [0.0, 7.0, 13.92], [1.96, 8.34, 13.92], [1.96, 9.68, 15.88], [0.0, 5.56, 15.88], [0.0, 7.0, 17.83], [1.96, 8.34, 17.83], [1.96, 9.68, 19.79], [0.0, 5.56, 19.79], [0.0, 7.0, 21.75], [1.96, 8.34, 21.75], [1.96, 9.68, 23.7], [0.0, 5.56, 23.7], [0.02, 7.06, 25.61], [1.96, 8.4, 25.67], [1.87, 9.69, 27.68], [0.04, 5.49, 27.43], [7.74, 6.52, 29.55], [1.74, 8.26, 29.55], [5.87, 4.55, 8.51], [3.91, 0.17, 7.77], [3.92, 1.43, 9.9], [5.87, 2.78, 10.04], [5.87, 4.15, 11.99], [3.92, 0.04, 11.94], [3.91, 1.44, 13.92], [5.87, 2.78, 13.92], [5.87, 4.12, 15.88], [3.91, 0.0, 15.88], [3.91, 1.44, 17.83], [5.87, 2.78, 17.83], [5.87, 4.12, 19.79], [3.91, 0.0, 19.79], [3.91, 1.44, 21.75], [5.87, 2.78, 21.75], [5.87, 4.12, 23.7], [3.91, 0.0, 23.7], [3.89, 1.36, 25.69], [5.84, 2.71, 25.57], [5.84, 4.18, 27.37], [3.9, 11.06, 27.7], [4.11, 1.62, 29.43], [5.92, 3.07, 29.37], [5.87, 10.11, 8.51], [3.91, 5.73, 7.77], [3.92, 7.0, 9.9], [5.87, 8.34, 10.04], [5.87, 9.71, 11.99], [3.92, 5.6, 11.94], [3.91, 7.0, 13.92], [5.87, 8.34, 13.92], [5.87, 9.68, 15.88], [3.91, 5.56, 15.88], [3.91, 7.0, 17.83], [5.87, 8.34, 17.83], [5.87, 9.68, 19.79], [3.91, 5.56, 19.79], [3.91, 7.0, 21.75], [5.87, 8.34, 21.75], [5.87, 9.68, 23.7], [3.91, 5.56, 23.7], [3.9, 7.03, 25.65], [5.88, 8.36, 25.7], [5.86, 9.65, 27.72], [3.9, 5.59, 27.57], [3.74, 6.88, 29.63], [5.75, 8.26, 29.71], [6.4, 0.47, 52.36], [6.46, 8.77, 52.41], [3.87, 2.27, 52.71], [2.44, 0.5, 50.18], [5.03, 1.45, 50.16], [5.05, 9.78, 50.17], [6.35, 0.5, 47.87], [6.36, 8.84, 47.87], [3.76, 2.35, 47.87], [5.05, 4.21, 45.58], [5.06, 1.43, 45.58], [5.06, 9.76, 45.58], [6.35, 0.5, 43.28], [1.14, 1.43, 43.28], [3.76, 2.35, 43.28], [2.44, 0.5, 40.99], [5.06, 1.43, 40.99], [7.67, 2.35, 40.99], [6.35, 0.5, 38.69], [6.36, 8.84, 38.69], [3.76, 2.35, 38.69], [2.44, 0.5, 36.39], [5.06, 1.43, 36.39], [5.06, 9.76, 36.39], [6.35, 0.46, 34.16], [6.35, 8.82, 34.09], [3.74, 2.37, 34.11], [2.23, 0.75, 31.58], [4.89, 1.31, 31.9], [4.96, 9.74, 31.79], [1.18, 4.18, 52.36], [1.25, 1.35, 52.41], [6.48, 5.98, 52.71], [5.05, 4.2, 50.18], [7.63, 5.15, 50.16], [7.65, 2.36, 50.17], [1.14, 4.21, 47.87], [1.14, 1.43, 47.87], [6.37, 6.06, 47.87], [7.66, 7.92, 45.58], [7.66, 5.13, 45.58], [7.67, 2.35, 45.58], [1.14, 4.21, 43.28], [3.75, 5.13, 43.28], [6.37, 6.06, 43.28], [5.05, 4.21, 40.99], [7.66, 5.13, 40.99], [2.46, 6.06, 40.99], [1.14, 4.21, 38.69], [1.14, 1.43, 38.69], [6.37, 6.06, 38.69], [5.05, 4.21, 36.39], [7.66, 5.13, 36.39], [7.67, 2.35, 36.39], [1.15, 4.24, 34.09], [1.17, 1.43, 34.14], [6.37, 6.05, 34.08], [5.03, 4.19, 31.61], [7.68, 5.21, 31.79], [7.46, 2.38, 32.09], [3.79, 7.88, 52.36], [3.86, 5.06, 52.41], [1.26, 9.69, 52.71], [7.66, 7.91, 50.18], [2.42, 8.86, 50.16], [2.44, 6.07, 50.17], [3.74, 7.92, 47.87], [3.75, 5.13, 47.87], [1.15, 9.76, 47.87], [2.44, 0.5, 45.58], [2.45, 8.84, 45.58], [2.46, 6.06, 45.58], [3.74, 7.92, 43.28], [6.36, 8.84, 43.28], [1.15, 9.76, 43.28], [7.66, 7.92, 40.99], [2.45, 8.84, 40.99], [5.06, 9.76, 40.99], [3.74, 7.92, 38.69], [3.75, 5.13, 38.69], [1.15, 9.76, 38.69], [7.66, 7.92, 36.39], [2.45, 8.84, 36.39], [2.46, 6.06, 36.39], [3.73, 7.93, 34.11], [3.8, 5.11, 34.12], [1.14, 9.81, 34.11], [7.63, 7.99, 31.78], [2.36, 8.99, 31.85], [2.52, 6.08, 31.9]], "relaxed_positions_A": [[1.96, 4.55, 8.51], [0.0, 0.17, 7.77], [0.01, 1.43, 9.9], [1.96, 2.78, 10.04], [1.96, 4.15, 11.99], [0.0, 0.04, 11.94], [0.0, 1.44, 13.92], [1.96, 2.78, 13.92], [1.96, 4.12, 15.88], [0.0, 0.0, 15.88], [0.0, 1.44, 17.83], [1.96, 2.78, 17.83], [1.96, 4.12, 19.79], [0.0, 0.0, 19.79], [0.0, 1.44, 21.75], [1.96, 2.78, 21.75], [1.96, 4.12, 23.7], [0.0, 0.0, 23.7], [7.8, 1.39, 25.71], [1.95, 2.72, 25.64], [2.04, 4.04, 27.58], [7.77, 0.05, 27.77], [0.13, 1.73, 29.57], [2.22, 2.89, 29.64], [1.96, 10.11, 8.51], [0.0, 5.73, 7.77], [0.01, 7.0, 9.9], [1.96, 8.34, 10.04], [1.96, 9.71, 11.99], [0.0, 5.6, 11.94], [0.0, 7.0, 13.92], [1.96, 8.34, 13.92], [1.96, 9.68, 15.88], [0.0, 5.56, 15.88], [0.0, 7.0, 17.83], [1.96, 8.34, 17.83], [1.96, 9.68, 19.79], [0.0, 5.56, 19.79], [0.0, 7.0, 21.75], [1.96, 8.34, 21.75], [1.96, 9.68, 23.7], [0.0, 5.56, 23.7], [0.02, 7.01, 25.64], [1.94, 8.37, 25.67], [1.84, 9.66, 27.68], [0.03, 5.45, 27.5], [7.72, 6.53, 29.61], [1.76, 8.27, 29.58], [5.87, 4.55, 8.51], [3.91, 0.17, 7.77], [3.92, 1.43, 9.9], [5.87, 2.78, 10.04], [5.87, 4.15, 11.99], [3.92, 0.04, 11.94], [3.91, 1.44, 13.92], [5.87, 2.78, 13.92], [5.87, 4.12, 15.88], [3.91, 0.0, 15.88], [3.91, 1.44, 17.83], [5.87, 2.78, 17.83], [5.87, 4.12, 19.79], [3.91, 0.0, 19.79], [3.91, 1.44, 21.75], [5.87, 2.78, 21.75], [5.87, 4.12, 23.7], [3.91, 0.0, 23.7], [3.89, 1.38, 25.68], [5.84, 2.72, 25.61], [5.81, 4.15, 27.45], [3.89, 10.99, 27.61], [4.06, 1.53, 29.31], [5.88, 2.98, 29.51], [5.87, 10.11, 8.51], [3.91, 5.73, 7.77], [3.92, 7.0, 9.9], [5.87, 8.34, 10.04], [5.87, 9.71, 11.99], [3.92, 5.6, 11.94], [3.91, 7.0, 13.92], [5.87, 8.34, 13.92], [5.87, 9.68, 15.88], [3.91, 5.56, 15.88], [3.91, 7.0, 17.83], [5.87, 8.34, 17.83], [5.87, 9.68, 19.79], [3.91, 5.56, 19.79], [3.91, 7.0, 21.75], [5.87, 8.34, 21.75], [5.87, 9.68, 23.7], [3.91, 5.56, 23.7], [3.91, 7.04, 25.65], [5.89, 8.35, 25.69], [5.87, 9.61, 27.72], [3.9, 5.6, 27.59], [3.75, 6.91, 29.67], [5.77, 8.28, 29.71], [6.42, 0.57, 52.38], [6.48, 8.87, 52.43], [3.89, 2.38, 52.73], [2.46, 0.6, 50.2], [5.04, 1.55, 50.18], [5.06, 9.88, 50.19], [6.37, 0.61, 47.89], [6.38, 8.94, 47.89], [3.78, 2.45, 47.89], [5.07, 4.31, 45.6], [5.07, 1.53, 45.6], [5.08, 9.87, 45.6], [6.37, 0.61, 43.3], [1.16, 1.53, 43.3], [3.78, 2.45, 43.3], [2.46, 0.61, 41.01], [5.07, 1.53, 41.01], [7.69, 2.45, 41.01], [6.37, 0.61, 38.71], [6.38, 8.94, 38.71], [3.78, 2.45, 38.71], [2.46, 0.61, 36.42], [5.07, 1.53, 36.41], [5.08, 9.87, 36.42], [6.35, 0.58, 34.15], [6.34, 8.96, 34.09], [3.76, 2.47, 34.1], [2.21, 0.81, 31.66], [4.96, 1.46, 31.85], [4.96, 9.85, 31.73], [1.2, 4.28, 52.38], [1.27, 1.46, 52.43], [6.5, 6.08, 52.73], [5.07, 4.31, 50.2], [7.65, 5.26, 50.18], [7.67, 2.47, 50.19], [1.15, 4.31, 47.89], [1.16, 1.53, 47.89], [6.39, 6.16, 47.89], [7.67, 8.02, 45.6], [7.68, 5.24, 45.6], [7.69, 2.45, 45.6], [1.15, 4.31, 43.3], [3.77, 5.24, 43.3], [6.39, 6.16, 43.3], [5.07, 4.31, 41.01], [7.68, 5.24, 41.01], [2.47, 6.16, 41.01], [1.15, 4.31, 38.71], [1.16, 1.53, 38.71], [6.39, 6.16, 38.71], [5.07, 4.31, 36.42], [7.68, 5.24, 36.41], [7.69, 2.45, 36.42], [1.18, 4.33, 34.14], [1.18, 1.52, 34.18], [6.4, 6.18, 34.12], [5.1, 4.39, 31.69], [7.71, 5.31, 31.86], [7.53, 2.51, 32.11], [3.81, 7.99, 52.38], [3.87, 5.16, 52.43], [1.28, 9.79, 52.73], [7.68, 8.02, 50.2], [2.44, 8.97, 50.18], [2.46, 6.18, 50.19], [3.76, 8.02, 47.89], [3.77, 5.24, 47.89], [1.17, 9.87, 47.89], [2.46, 0.61, 45.6], [2.47, 8.94, 45.6], [2.47, 6.16, 45.6], [3.76, 8.02, 43.3], [6.38, 8.94, 43.3], [1.17, 9.87, 43.3], [7.67, 8.02, 41.01], [2.47, 8.94, 41.01], [5.08, 9.87, 41.01], [3.76, 8.02, 38.71], [3.77, 5.24, 38.71], [1.17, 9.87, 38.71], [7.67, 8.02, 36.42], [2.47, 8.94, 36.41], [2.47, 6.16, 36.42], [3.74, 8.04, 34.11], [3.82, 5.21, 34.16], [1.14, 9.9, 34.13], [7.65, 8.07, 31.79], [2.37, 9.1, 31.86], [2.52, 6.2, 31.98]], "largest_force_eV_per_A": 0.062}, "notes_on_the_results": {"warnings": ["The joined cell has next to no gap in r²SCAN, so the offsets depend on how the states there are filled."]}, "run_times": ["structure search with the learned potential PET-MAD and D3 (186 atoms): 314 s on 16 vCPUs (AMD EPYC).", "r²SCAN+rVV10 potentials and edges of a bulk crystal in our DFT code, 2 runs (3 to 4 atoms): 4 to 7 s each on 16 vCPUs (AMD EPYC, Intel Xeon).", "HSE06 band edges of a bulk crystal in our DFT code, 2 runs (3 to 4 atoms): 6 to 10 s each on 16 vCPUs (AMD EPYC).", "r²SCAN+rVV10 relaxation of a slab in our DFT code, 5 runs (90 to 186 atoms): 55 to 538 s each on 16 vCPUs (AMD EPYC).", "r²SCAN+rVV10 single point of a slab in our DFT code, 5 runs (90 to 186 atoms): 52 to 393 s each on 16 vCPUs (AMD EPYC, Intel Xeon)."]}